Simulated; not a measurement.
{"formula": "Cs3AtO4", "space_group": "Imm2", "property": "orbital make-up of the electronic states", "method": {"name": "r²SCAN+rVV10, with Löwdin's projections of the states", "program": "our DFT code", "known_error": "In our tests on 61 crystals, our DFT code and VASP agreed within 0.05 eV on a centre and 1 point on a share nine times in ten, but another choice of orbitals often changes a share by 10 to 60% of itself, and typically moves a centre by 0.1 eV, or by 0.3 for an early metal's d and 0.7 for a metal's p."}, "notes": ["Our DFT code projects the states on free atoms' orbitals, made orthogonal by Löwdin's method, and our own script averages over energy, so counts and shares are approximate.", "A shell's centre is the mean energy of the middle 80% of its filled states, over all its element's atoms, and its marks are the means around their 10% and 90% points. Its count includes its share of the bonds, so a formally empty shell has one too.", "What a shell has below the lowest energy that is counted, as in the 2s bands of N, O and F, is left out, so its count can be short.", "Energies are from the valence-band top, and states are counted down to −12 eV, or −17 for Cs 5p. A shell may have gaps between its marks, so its centre is a mean and needn't be a level. Weight in a distant band can pull a mark far out, and the centre too.", "The shares of the highest filled and the lowest empty state are means over any states that are degenerate with them. Those within 0.3 eV can differ, since a flatter band nearby can outweigh that state.", "The rest of the states lies in shells that aren't named, such as most elements' outer s, or in no orbital, as between the atoms. At the lowest empty state it is so large that the named shells are a poor description. Most metals' empty p shells aren't projected on, so their neighbours' counts and shares take in part of that weight.", "The empty d shell of Cs isn't projected on, so the other atoms' shares take in part of that weight.", "These states are calculated without spin–orbit coupling, which would split At 6p and Cs 5p.", "The remaining notes are on the crystal's structure and ground state.", "Nearly all the compounds of At from which the hull is built are copies of like elements' compounds, so a missing competing phase is likelier than usual.", "Spin–orbit coupling, left out unless a result names it, is strong in At. In our r²SCAN tests it raised four astatides' formation energies by 0.2 eV per At atom, lowered KAtF₄'s by as much, and narrowed the astatides' gaps by up to 0.9 eV.", "The gap in r²SCAN+rVV10 is typically 20 to 30% too narrow, by our tests.", "With spin–orbit coupling a gap in r²SCAN+rVV10 is usually too narrow, so it needn't be nearer the real one than the gap without."], "structure": {"cell": {"a": 6.486, "b": 9.969, "c": 6.239}, "sites": [["Cs", "2a", 0, 0, 0], ["Cs", "4d", 0, 0.2473, 0.4685], ["At", "2b", 0, 0.5, 0.9679], ["O", "4c", 0.2688, 0, 0.6655], ["O", "4d", 0, 0.2939, 0.9464]], "relaxed_in": "r²SCAN+rVV10", "starting_structure": "a guess, made by putting other elements into another crystal's structure, with its cell estimated from like compounds, by learned potentials and a fit to DFT's volumes"}, "values": {"filled_shells": {"Cs 5p": {"electrons_per_atom": 5.9, "centre_eV": -7.85, "lower_mark_eV": -8.5, "upper_mark_eV": -7.1}, "At 6p": {"electrons_per_atom": 2.2, "centre_eV": -4.9, "lower_mark_eV": -5.9, "upper_mark_eV": -3.3}, "O 2p": {"electrons_per_atom": 5.0, "centre_eV": -1.94, "lower_mark_eV": -5.0, "upper_mark_eV": -0.6}}, "shares_within_0.3_eV_of_the_valence_band_top_percent": {"O 2p": 83, "At 6p": 4, "the rest": 13}, "shares_within_0.3_eV_of_the_conduction_band_bottom_percent": {"At 6p": 31, "O 2p": 30, "the rest": 39}, "shares_of_the_highest_filled_state_percent": {"O 2p": 83, "At 6p": 4, "the rest": 13}, "shares_of_the_lowest_empty_state_percent": {"At 6p": 29, "O 2p": 29, "the rest": 42}}, "ground_state": {"method": "r²SCAN+rVV10", "program": "our DFT code", "energy_above_hull_meV_per_atom": 33, "magnetic_order": "none"}, "notes_on_the_results": {"notes": ["The highest energy at which Cs 5p holds most of the states is −7.30 eV, and the next band begins 2.10 eV above that."]}, "run_times": {"this_property": ["Our DFT code, r²SCAN+rVV10 single point with density of states (8 atoms, 5×5×5 k-mesh, 11×11×11 k-mesh for the density of states): 39 s on 16 vCPUs (Intel Xeon)."]}}